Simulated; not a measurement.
{"formula": "Hf2RhGa3", "space_group": "Cm", "property": "orbital make-up of the electronic states", "method": {"name": "r²SCAN, with Löwdin's projections of the states", "program": "our DFT code", "known_error": "In our tests on 61 crystals, our DFT code and VASP agreed within 0.05 eV on a centre and 1 point on a share nine times in ten, but another choice of orbitals often changes a share by 10 to 60% of itself, and typically moves a centre by 0.1 eV, or by 0.3 for an early metal's d and 0.7 for a metal's p."}, "notes": ["Our DFT code projects the states on free atoms' orbitals, made orthogonal by Löwdin's method, and our own script averages over energy, so counts and shares are approximate.", "A shell's centre is the mean energy of the middle 80% of its filled states, over all its element's atoms, and its marks are the means around their 10% and 90% points. Its count includes its share of the bonds, so a formally empty shell has one too.", "Energies are from the Fermi level, and states are counted down to −12 eV, or −17 for Hf 5d, Ga 4s and Ga 4p. A shell may have gaps between its marks, so its centre is a mean and needn't be a level. Weight in a distant band can pull a mark far out, and the centre too.", "Densities of states are of both spins, and are converged to about 5%, except beside narrow peaks and in dips. Those at the Fermi level are averaged over about 0.1 eV, so beside a steep edge they take in its tail.", "The rest of the states lies in shells that aren't named, such as most elements' outer s, or in no orbital, as between the atoms. Most metals' empty p shells aren't projected on, so their neighbours' counts and shares take in part of that weight.", "These states are calculated without spin–orbit coupling, which would split Hf 5d."], "values": {"filled_shells": {"Hf 5d": {"electrons_per_atom": 3.0, "centre_eV": -2.43, "lower_mark_eV": -6.5, "upper_mark_eV": -0.3}, "Rh 4d": {"electrons_per_atom": 8.3, "centre_eV": -2.86, "lower_mark_eV": -4.5, "upper_mark_eV": -1.2}, "Ga 4s": {"electrons_per_atom": 1.0, "centre_eV": -7.29, "lower_mark_eV": -10.0, "upper_mark_eV": -2.8}, "Ga 4p": {"electrons_per_atom": 2.3, "centre_eV": -3.54, "lower_mark_eV": -7.9, "upper_mark_eV": -0.8}}, "states_at_the_fermi_level_per_eV_per_atom": 0.46, "mean_states_per_eV_per_atom_in_ranges_from_the_fermi_level": {"−1.5 to 0 eV": 0.57, "−0.3 to 0 eV": 0.57, "0 to 0.3 eV": 0.48, "0 to 1.5 eV": 0.42}, "shares_at_the_fermi_level_percent": {"Hf 5d": 55, "Ga 4p": 19, "Rh 4d": 19, "Ga 4s": 2, "the rest": 5}, "states_at_the_fermi_level_per_eV_per_atom_of_its_element": {"Hf 5d": 0.76, "Rh 4d": 0.52, "Ga 4s": 0.02, "Ga 4p": 0.18}}, "structure": {"cell": {"a": 9.752, "b": 4.278, "c": 6.367, "beta": 130.38}, "sites": [["Hf", "2a", 0, 0, 0], ["Hf", "2a", 0.0692, 0, 0.5717], ["Rh", "2a", 0.3646, 0, 0.5754], ["Ga", "2a", 0.3671, 0, 0.1714], ["Ga", "2a", 0.6901, 0, 0.9616], ["Ga", "2a", 0.7003, 0, 0.4136]], "relaxed_in": "r²SCAN", "starting_structure": "a guess, made by putting other elements into a known structure and scaling its cell"}, "ground_state": {"method": "r²SCAN", "program": "our DFT code", "energy_above_hull_meV_per_atom": 62, "magnetic_order": "none"}, "notes_on_the_results": {"notes": ["Within 1.5 eV of the Fermi level the density of states, per eV and atom and averaged over about 0.1 eV, is highest (0.65) at −0.80 eV. Within 1.5 eV of the Fermi level it is lowest (0.31) at +0.65 eV."]}, "run_times": {"this_property": ["Our DFT code, r²SCAN single point with density of states (6 atoms, 10×10×10 k-mesh, 18×18×18 k-mesh for the density of states): 1.8 min on 16 vCPUs (Intel Xeon)."]}}